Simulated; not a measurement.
{"series": "Adsorption of W(CO)6 on Si(111)", "what_changes": "how the surface is ended", "about": "These values are gathered from the members' own records, and the series may have further members that aren't given here. A pair of members is compared in the methods that have both. The methods disagree on it if two put it in opposite orders, each by more than any stated margin, and it's otherwise too close to tell if one is within that margin. Signs are counted likewise. A percentage is null where the mean size is within the margin. Agreement between methods doesn't show that they're right.", "quantities": [{"quantity": "adsorption energy, in eV", "methods_and_checks": ["Plane-wave PAW DFT, with one adsorbate in a periodic slab's cell. A learned potential proposed the poses, r²SCAN+rVV10 relaxed the best, and the other functionals took its lowest structure, which they relaxed again on metals and left as it was elsewhere, so another form may be lower in them. Each value is for the lowest structure found in which the adsorbate stays whole, counted from the clean slab and the free adsorbate, and is negative for binding. A member that reacted in every start, or in effect in its lowest structure, is missing. Reactions weren't searched for and no barrier was calculated, so a member with no remark on a lower product may be only metastable too. Members can also differ in their cell, as each one's coverage shows, and unlike surfaces in their slab's thickness and in how fully they're ended."], "members": [{"member": "Si(111), with one CH₃ on each top Si atom", "note": "0.9 per nm²; no bond to the surface; its class is unchecked against measurements", "r²SCAN+rVV10": -0.34, "rev-vdW-DF2": -0.28, "RPBE-D3": -0.33, "HSE06-D3": -0.38, "ωB97M-V": -0.37}, {"member": "Si(111), with one Cl on each top Si atom", "note": "0.9 per nm²; no bond to the surface; its class is unchecked against measurements", "r²SCAN+rVV10": -0.33, "rev-vdW-DF2": -0.28, "RPBE-D3": -0.31, "HSE06-D3": -0.39, "ωB97M-V": -0.36}, {"member": "Si(111), with one H on each top Si atom", "note": "0.9 per nm²; no bond to the surface; its class is unchecked against measurements", "r²SCAN+rVV10": -0.29, "rev-vdW-DF2": -0.28, "RPBE-D3": -0.33, "HSE06-D3": -0.43, "ωB97M-V": -0.35}], "agreement": {"margin": 0.05, "all methods": {"on_each_member's_sign": {"agree": 3, "disagree": 0}, "on_each_pair's_order": {"agree": 0, "disagree": 0, "too_close_to_tell": 3}}, "rev-vdW-DF2 against r²SCAN+rVV10": {"on_each_member's_sign": {"agree": 3, "disagree": 0}, "on_each_pair's_order": {"agree": 0, "disagree": 0, "too_close_to_tell": 3}, "mean_difference": 0.04, "mean_absolute_difference_as_percent_of_the_mean_size": 12.5, "mean_absolute_difference_in_changes_between_members_as_percent_of_their_mean_size": null}, "RPBE-D3 against r²SCAN+rVV10": {"on_each_member's_sign": {"agree": 3, "disagree": 0}, "on_each_pair's_order": {"agree": 0, "disagree": 0, "too_close_to_tell": 3}, "mean_difference": -0.00333, "mean_absolute_difference_as_percent_of_the_mean_size": 7.3, "mean_absolute_difference_in_changes_between_members_as_percent_of_their_mean_size": null}, "HSE06-D3 against r²SCAN+rVV10": {"on_each_member's_sign": {"agree": 3, "disagree": 0}, "on_each_pair's_order": {"agree": 0, "disagree": 0, "too_close_to_tell": 3}, "mean_difference": -0.08, "mean_absolute_difference_as_percent_of_the_mean_size": 25.0, "mean_absolute_difference_in_changes_between_members_as_percent_of_their_mean_size": null}, "ωB97M-V against r²SCAN+rVV10": {"on_each_member's_sign": {"agree": 3, "disagree": 0}, "on_each_pair's_order": {"agree": 0, "disagree": 0, "too_close_to_tell": 3}, "mean_difference": -0.04, "mean_absolute_difference_as_percent_of_the_mean_size": 12.5, "mean_absolute_difference_in_changes_between_members_as_percent_of_their_mean_size": null}}}]}